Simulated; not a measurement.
{"formula": "Gd3Mg2Au3In", "space_group": "Amm2", "property": "Bader charges", "method": {"name": "r²SCAN, with Bader's analysis of the density", "program": "our DFT code", "known_error": "In our tests on over 100 crystals, our DFT code's and VASP's mean charges of an element differed by 0.01 e in the median, and by about 0.3 e at most, in perchlorates, where our DFT code's match a calculation with all the electrons."}, "notes": ["Sites are numbered by element in the order of the structure's list, and are given only where an element's atoms differ by 0.05 e or more.", "A Bader charge is not an oxidation state: in a salt it's usually smaller, and in an alloy it also counts how the atoms share the space.", "Our own script averages the atoms' charges, and gives any maximum of the density on a bond between two like atoms of a non-metal or metalloid to those atoms.", "Electrons between the atoms, as in an electride, count as an atom's unless the density has a maximum there.", "The values leave out spin–orbit coupling.", "The remaining notes are on the crystal's structure and ground state.", "r²SCAN can choose the wrong magnetic order in a metal."], "structure": {"cell": {"a": 4.097, "b": 13.161, "c": 7.716}, "sites": [["Gd", "2a", 0, 0, 0], ["Gd", "4d", 0, 0.2045, 0.3783], ["Mg", "4e", 0.5, 0.1228, 0.7072], ["Au", "2a", 0, 0, 0.5985], ["Au", "4e", 0.5, 0.17, 0.0806], ["In", "2b", 0.5, 0, 0.3356]], "relaxed_in": "r²SCAN", "starting_structure": "a guess, made by putting other elements into another crystal's structure, and relaxing or resizing it with learned potentials"}, "values": {"mean_charges_e": {"Gd": 1.52, "Mg": 1.43, "Au": -2.37, "In": -0.31}, "charges_of_unlike_sites_e": {"Au1": -2.53, "Au2": -2.28}, "mean_basin_volumes_Å3": {"Gd": 19.3, "Mg": 7.6, "Au": 36.5, "In": 25.4}}, "ground_state": {"method": "r²SCAN", "program": "our DFT code", "energy_above_hull_meV_per_atom": 0, "magnetic_order": "antiferromagnetic"}, "run_times": {"this_property": ["Our DFT code, r²SCAN single point with Bader charges (18 atoms, 240 k-points, spin-polarised): 96 s on 16 vCPUs (AMD EPYC)."]}}